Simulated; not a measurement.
{"formula": "Sr3W2N6", "space_group": "I4/mmm", "property": "Bader charges", "method": {"name": "r²SCAN, with Bader's analysis of the density", "program": "our DFT code", "known_error": "In our tests on over 100 crystals, our DFT code's and VASP's mean charges of an element differed by 0.01 e in the median, and by about 0.3 e at most, in perchlorates, where our DFT code's match a calculation with all the electrons."}, "notes": ["Sites are numbered by element in the order of the structure's list, and are given only where an element's atoms differ by 0.05 e or more.", "A Bader charge is not an oxidation state: in a salt it's usually smaller, and in an alloy it also counts how the atoms share the space.", "Our own script averages the atoms' charges, and gives any maximum of the density on a bond between two like atoms of a non-metal or metalloid to those atoms.", "Electrons between the atoms, as in an electride, count as an atom's unless the density has a maximum there.", "The values leave out spin–orbit coupling."], "structure": {"cell": {"a": 3.948, "c": 20.959}, "sites": [["Sr", "2a", 0, 0, 0], ["Sr", "4e", 0, 0, 0.1828], ["W", "4e", 0, 0, 0.3955], ["N", "4e", 0, 0, 0.3091], ["N", "8g", 0, 0.5, 0.0861]], "relaxed_in": "r²SCAN", "starting_structure": "a guess, made by putting other elements into another crystal's structure, and relaxing or resizing it with learned potentials"}, "values": {"mean_charges_e": {"Sr": 1.52, "W": 2.41, "N": -1.56}, "charges_of_unlike_sites_e": {"N1": -1.51, "N2": -1.58}, "mean_basin_volumes_Å3": {"Sr": 16.5, "W": 11.5, "N": 15.2}}, "ground_state": {"method": "r²SCAN", "program": "our DFT code", "energy_above_hull_meV_per_atom": 0, "magnetic_order": "none"}, "notes_on_the_results": {"notes": ["The remaining notes are on the crystal's structure and ground state.", "The crystal's relaxation began in space group Fmm2 with 11 atoms in the primitive cell, and ended within 0.03 Å of the higher symmetry of space group I4/mmm."]}, "run_times": {"this_property": ["Our DFT code, r²SCAN single point with Bader charges (11 atoms, 585 k-points): 45 s on 4 vCPUs (AMD EPYC)."]}}